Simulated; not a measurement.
{"film": "amorphous In–Ga–Zn oxide (In:Ga:Zn = 2:1:2)", "defect": "an added H₂ molecule", "series": "H₂ molecules in amorphous In–Ga–Zn oxide (In:Ga:Zn = 2:1:2), from site to site", "method": "Plane-wave PAW DFT in our DFT code, at the one k-point (¼, ¼, ¼) and at the film's own fixed lattice. r²SCAN found the structures, with the middle of a smooth cutoff at 330 eV in the searches and then at 540 eV. HSE06, DD-PBE0 and HISS are single points at those structures, at 510 eV. DD-PBE0 has 1/ε∞ = 0.265 of exact exchange, by the film's calculated ε∞, and HISS is a double range-separated hybrid. An even number of electrons was relaxed without spin, and then tested for a lower magnetic state in r²SCAN, but in the hybrids only at saddles with a narrow gap. \"HSE06, relaxed\" is no single point, but has each structure converged again in HSE06. At each charge DFT relaxed starting structures about the site, and for a full shell that stayed there a learned potential proposed more. The lowest form at the site was taken, which needn't be the lowest in the cell. Where hops were searched, it then settled, step by step, into any lower minimum that it reaches with its electrons kept, either over less than 0.2 eV or, if that minimum is no hop away, by a way no higher than its lowest hop. Values are for the settled form unless they say otherwise. Only intact H₂ was searched, and a split pair may lie lower. Its turning is treated as a harmonic vibration, which is crude in a wide void. A hop moves an O or H by over 1.5 Å to another site, or changes what an H is bonded to. It keeps any trapped electrons at every minimum and saddle on its way, and in r²SCAN has a barrier back of at least 0.15 eV. Its barrier is r²SCAN's highest saddle over the start, with no zero-point energy or correction for images. Where it has several, those within 0.1 eV of that one were tested too, and some lower ones, as where its prefactor is large. Its rate adds the waiting time over any of them that lengthens the wait by a quarter or more in some method. An untested one may still be the slowest. A rate is along that one way, and counts no time in any minimum but the start. A hop's end may fall further. A single hop may be undone, so these aren't the activation energies of diffusion. Climbing-image nudged elastic bands (NEBs) ran towards the likeliest neighbouring minima. A saddle was sought at each hump, and any that converged was relaxed down both sides, until saddles, or NEBs with no hump, joined the two ends, or a few rounds had run. The lowest hops found are given, with each sort of end in turn. Rates are from harmonic transition-state theory with quantum modes and no thermal expansion, times Skodje and Truhlar's tunnelling factor for a parabolic barrier. A prefactor is one saddle's rate divided by exp(−barrier/kT), so it includes the zero-point energy, which the barrier leaves out. Every method's rate has r²SCAN's prefactor, in which any other mode within 15 cm⁻¹ of zero counts as 15. The modes are the whole cell's, at the lower cutoff. Structures and charges are r²SCAN's. In, Ga and Zn count as bonded to O within 2.65, 2.35 and 2.5 Å, and to H within 2.45, 2.2 and 2.25. A bond to O is broken or made if it passes that by 0.15 Å on both sides. Coordinates are in Å from the O, the vacant site, the H or the middle of two H.", "film's_making": "The film is modelled by 7 cubic, periodic and stoichiometric cells of 161 atoms, with no surface and no hydrogen of their own. A learned potential cooled each from a melt, at 10 K/ps from 1,900 to 700 K, at no pressure. 1 more of this film's cells was dropped for beginning to crystallise. r²SCAN relaxed the cells to zero pressure, though a cube keeps a shear stress of about 1 GPa, and aged them: it put a vacancy (neutral, and +2) or a proton at each O, or a hydride beside each metal atom, relaxed, undid that and relaxed again, and kept any form that was over 0.04 eV lower with no O–O or metal–metal bond. A wider search can still find lower ones. A sputtered or ALD film isn't made so, and its structure may differ.", "known_errors": "At 34 sites r²SCAN's search was repeated with twice the effort and another seed. Of their 50 lowest barriers, 37 stayed within 0.05 eV. The rest moved by a median of 24%, and three several-fold, mostly as the defect began in another form. At the full cutoff and with opposite finite differences, 12 hops' r²SCAN prefactors moved by 0.08 of a decade (root mean square; 20%), but the harmonic approximation itself wasn't tested. Converged again in cells eight times as large, in r²SCAN at the lower cutoff, 61 barriers moved by 0.10 eV (root mean square; 12% of their mean), and most where the defect rearranges the film widely. Nine more had saddles whose filled level lay over r²SCAN's conduction edge or within 0.3 eV of it, and at least four of those ionised. Even with their electrons kept at the defect, the nine fell by 25% on average (17% in HSE06 at those structures), and two by over 75%. At the same structures, 31 r²SCAN barriers differed in VASP by 0.05 eV (root mean square; 6%). Against the RPA at the same structures, 36 barriers of defects with H were on average 12% lower in r²SCAN, and 7 to 8% in HSE06 and DD-PBE0, while HISS's scattered by 12%. For 24 of bare vacancies, the root mean square difference was 5% in HSE06 and DD-PBE0, 10% in r²SCAN and 14% in HISS.", "lab_check": "We found no measured barrier or rate that is known to be this defect's, so these values are unchecked. Models of films' anneals and transistors' drift that were built on like calculations have missed their tests against measurements.", "cell": {"atoms": "In28 Ga14 Zn28 O91", "side_Å": 12.69, "film's_density_g/cm³": 6.03}, "site": "cell 7, site 152, an O that was chosen beside its cell's widest void", "charges": [{"charge": "0", "start": {"hydrogen_is": "H₂", "hydrogen": [{"nearest_O_Å": 2.195, "other_H_Å": 0.754, "Bader_charge_e": -0.01}, {"nearest_O_Å": 2.425, "other_H_Å": 0.754, "Bader_charge_e": -0.01}]}, "search": "33 relaxations at neighbouring places, 33 NEBs and 38 saddles", "hops": [{"hop": "from H₂ to one H on metal and a hydroxyl", "saddles_on_the_way": 1, "H_moves_Å": [0.97, 1.12], "film's_change": {"furthest_move": "O by 0.38 Å"}, "saddle": {"its_unstable_mode_moves_most": "H", "hydrogen": [{"nearest_O_Å": 2.244, "its_metals": "In at 2.02 Å (5 O)", "other_H_Å": 0.962, "Bader_charge_e": -0.39}, {"nearest_O_Å": 1.296, "next_O_Å": 2.59, "between_those_O_Å": 2.97, "nearest_O's_metals": "Ga at 1.87 Å (5 O), Zn at 1.93 Å (4 O), In at 2.27 Å (6 O)", "other_H_Å": 0.962, "Bader_charge_e": 0.38}], "atoms_within_3.5_Å_of_the_moving_H_xyz": "H 0.00 0.00 0.00; H -0.38 -0.69 0.55; O 0.24 0.97 -0.82; Zn -1.65 1.00 -1.17; In -1.00 0.39 2.15; O 0.88 1.30 2.06; Ga 1.68 0.51 -1.93; O -2.30 1.50 0.61; In 1.20 2.60 0.42; O 2.74 1.19 -0.16; O 2.32 -1.25 -1.61; O -2.89 -0.60 -1.00; Zn -1.90 -2.28 -1.21; O -0.90 -3.35 -0.04", "imaginary_wavenumber_cm⁻¹": 840}, "end": {"hydrogen_is": "one H on metal and a hydroxyl", "hydrogen": [{"nearest_O_Å": 2.618, "its_metals": "In at 1.82 Å (5 O)", "other_H_Å": 1.823, "Bader_charge_e": -0.46}, {"nearest_O_Å": 0.98, "next_O_Å": 2.38, "between_those_O_Å": 2.92, "nearest_O's_metals": "Ga at 1.92 Å (5 O), Zn at 1.97 Å (4 O), In at 2.40 Å (6 O)", "other_H_Å": 1.823, "Bader_charge_e": 0.59}]}, "end_over_the_start_eV": {"r²SCAN": 0.1, "HSE06": 0.02, "DD-PBE0": 0.01, "HISS": 0.05, "HSE06, relaxed": 0.02}, "barrier_eV": {"r²SCAN": 0.41, "HSE06": 0.43, "DD-PBE0": 0.44, "HISS": 0.54, "HSE06, relaxed": 0.43}, "barrier's_range_across_methods": {"eV": 0.13, "percent_of_their_mean": 29}, "repeats": [{"method": "Exact exchange with RPA correlation in our DFT code, on r²SCAN's orbitals, with a screening cutoff of 200 eV and at the same k-point and structures. The program warns of so coarse a mesh, but in one InGaZnO₄ cell a 2×2×2 one moved a level and two barriers by under 0.01 eV (about 1% of a barrier).", "barrier_eV": 0.61}], "zero-point_change_eV": -0.04, "rates": {"100 °C": {"prefactor_THz": 22.0, "log10_of_the_rate_per_second": {"r²SCAN": 7.8, "HSE06": 7.6, "DD-PBE0": 7.4, "HISS": 6.0, "HSE06, relaxed": 7.5}, "range_in_decades": 1.8, "H's_rate_over_D's": 2.7}, "250 °C": {"prefactor_THz": 10.0, "log10_of_the_rate_per_second": {"r²SCAN": 9.1, "HSE06": 8.9, "DD-PBE0": 8.8, "HISS": 7.8, "HSE06, relaxed": 8.9}, "range_in_decades": 1.3, "H's_rate_over_D's": 2.3}, "400 °C": {"prefactor_THz": 6.5, "log10_of_the_rate_per_second": {"r²SCAN": 9.7, "HSE06": 9.6, "DD-PBE0": 9.5, "HISS": 8.8, "HSE06, relaxed": 9.6}, "range_in_decades": 1.0, "H's_rate_over_D's": 2.1}}}, {"hop": "from H₂ to one H on metal and a hydroxyl", "saddles_on_the_way": 1, "H_moves_Å": [1.05, 1.82], "film's_change": {"furthest_move": "O by 0.51 Å", "move_over_0.5_Å": "1 O"}, "saddle": {"its_unstable_mode_moves_most": "H", "hydrogen": [{"nearest_O_Å": 2.285, "its_metals": "In at 2.05 Å (5 O)", "other_H_Å": 0.967, "Bader_charge_e": -0.39}, {"nearest_O_Å": 1.321, "next_O_Å": 2.52, "between_those_O_Å": 2.78, "nearest_O's_metals": "Ga at 1.91 Å (4 O), Zn at 1.91 Å (4 O), In at 2.38 Å (6 O)", "other_H_Å": 0.967, "Bader_charge_e": 0.38}], "atoms_within_3.5_Å_of_the_moving_H_xyz": "H 0.00 0.00 0.00; H -0.91 0.10 -0.32; O 1.19 -0.25 0.50; Ga 0.52 -1.20 2.02; Zn 1.99 -1.15 -0.99; In -1.84 1.39 0.96; O -0.86 -0.01 2.37; O -0.02 2.38 0.93; In 2.27 1.86 0.69; O 0.04 -2.85 1.33; O 1.44 -0.22 -2.82; O 1.89 2.19 -1.32; O -1.77 -2.36 -1.23; O -0.59 2.29 -2.17; Zn 0.19 1.70 2.97; In -1.98 -2.72 0.72", "imaginary_wavenumber_cm⁻¹": 903}, "end": {"hydrogen_is": "one H on metal and a hydroxyl", "hydrogen": [{"nearest_O_Å": 2.58, "its_metals": "In at 1.81 Å (5 O)", "other_H_Å": 2.697, "Bader_charge_e": -0.44}, {"nearest_O_Å": 0.991, "next_O_Å": 1.85, "between_those_O_Å": 2.78, "nearest_O's_metals": "Zn at 1.94 Å (4 O), Ga at 1.95 Å (4 O)", "other_H_Å": 2.697, "Bader_charge_e": 0.61}]}, "end_over_the_start_eV": {"r²SCAN": -0.05, "HSE06": -0.15, "DD-PBE0": -0.16, "HISS": -0.12, "HSE06, relaxed": -0.16}, "barrier_eV": {"r²SCAN": 0.65, "HSE06": 0.68, "DD-PBE0": 0.69, "HISS": 0.8, "HSE06, relaxed": 0.68}, "barrier's_range_across_methods": {"eV": 0.14, "percent_of_their_mean": 20}, "zero-point_change_eV": -0.04, "rates": {"100 °C": {"prefactor_THz": 15.0, "log10_of_the_rate_per_second": {"r²SCAN": 4.4, "HSE06": 4.0, "DD-PBE0": 3.9, "HISS": 2.4, "HSE06, relaxed": 4.0}, "range_in_decades": 1.9, "H's_rate_over_D's": 3.0}, "250 °C": {"prefactor_THz": 6.5, "log10_of_the_rate_per_second": {"r²SCAN": 6.5, "HSE06": 6.3, "DD-PBE0": 6.2, "HISS": 5.1, "HSE06, relaxed": 6.3}, "range_in_decades": 1.4, "H's_rate_over_D's": 2.4}, "400 °C": {"prefactor_THz": 4.0, "log10_of_the_rate_per_second": {"r²SCAN": 7.7, "HSE06": 7.5, "DD-PBE0": 7.4, "HISS": 6.6, "HSE06, relaxed": 7.5}, "range_in_decades": 1.1, "H's_rate_over_D's": 2.1}}}, {"hop": "H₂ moves to another place", "saddles_on_the_way": 2, "H_moves_Å": [5.2, 6.36], "film's_change": {"furthest_move": "O by 0.50 Å"}, "saddle": {"its_unstable_mode_moves_most": "H", "hydrogen": [{"nearest_O_Å": 1.796, "other_H_Å": 0.748, "Bader_charge_e": 0.06}, {"nearest_O_Å": 2.08, "its_metals": "Zn at 2.18 Å (4 O)", "other_H_Å": 0.748, "Bader_charge_e": -0.1}], "atoms_within_3.5_Å_of_the_moving_H_xyz": "H 0.00 0.00 0.00; H -0.11 -0.02 0.74; O 0.34 -0.58 -1.97; Zn 1.94 0.20 -0.97; O 0.97 1.91 -0.76; O -0.96 -0.32 2.30; Ga -0.48 -2.10 -1.35; O 0.01 -2.66 0.36; Ga 0.21 2.55 0.89; O -1.56 2.20 0.83; In -0.60 1.33 -2.51; Ga -0.87 -2.10 1.89; O 2.93 -0.80 0.28; In -2.76 0.63 1.70; O 0.84 2.04 2.56; O -2.31 -2.14 -1.38", "imaginary_wavenumber_cm⁻¹": 194}, "end": {"hydrogen_is": "H₂", "hydrogen": [{"nearest_O_Å": 2.382, "other_H_Å": 0.751, "Bader_charge_e": -0.05}, {"nearest_O_Å": 2.329, "other_H_Å": 0.751, "Bader_charge_e": 0.03}]}, "end_over_the_start_eV": {"r²SCAN": 0.29, "HSE06": 0.31, "DD-PBE0": 0.3, "HISS": 0.32, "HSE06, relaxed": 0.3}, "barrier_eV": {"r²SCAN": 0.79, "HSE06": 0.77, "DD-PBE0": 0.76, "HISS": 0.75, "HSE06, relaxed": 0.77}, "barrier's_range_across_methods": {"eV": 0.04, "percent_of_their_mean": 5}, "zero-point_change_eV": 0.04, "other_saddles_that_slow_it": [{"over_r²SCAN's_highest_eV": {"r²SCAN": -0.07, "HSE06": -0.02, "DD-PBE0": -0.01, "HISS": 0.04}, "imaginary_wavenumber_cm⁻¹": 356, "zero-point_change_eV": 0.03, "prefactor_THz": {"100 °C": 2.1, "250 °C": 2.5, "400 °C": 2.6}}], "rates": {"100 °C": {"prefactor_THz": 1.2, "log10_of_the_rate_per_second": {"r²SCAN": 1.4, "HSE06": 1.6, "DD-PBE0": 1.7, "HISS": 1.5, "HSE06, relaxed": 1.6}, "range_in_decades": 0.2, "H's_rate_over_D's": 1.1}, "250 °C": {"prefactor_THz": 1.6, "log10_of_the_rate_per_second": {"r²SCAN": 4.5, "HSE06": 4.7, "DD-PBE0": 4.7, "HISS": 4.6, "HSE06, relaxed": 4.7}, "range_in_decades": 0.1, "H's_rate_over_D's": 1.2}, "400 °C": {"prefactor_THz": 1.7, "log10_of_the_rate_per_second": {"r²SCAN": 6.3, "HSE06": 6.3, "DD-PBE0": 6.4, "HISS": 6.3, "HSE06, relaxed": 6.3}, "range_in_decades": 0.1, "H's_rate_over_D's": 1.3}}, "notes": ["Its rates, and H's over D's (in r²SCAN), count the other saddle given too, while the barrier and the prefactor beside them are those of r²SCAN's highest alone. A height over it is from single points at both saddles, as the search left them, with spin tested only at a narrow gap. Relaxed HSE06 takes HSE06's."]}]}], "note_on_the_runs": "A run of rough relaxations has up to four, with the time of all and the steps of the longest.", "run_times": ["rough r²SCAN relaxations of a search, in our DFT code, 9 runs (163 atoms): 172 to 771 s each on 8 vCPUs (AMD EPYC).", "rough r²SCAN bands, with their saddles and descents, in our DFT code, 33 runs (163 atoms): 99 to 3,206 s each on 8 vCPUs (AMD EPYC).", "r²SCAN saddle search and single point, in our DFT code, 3 runs (163 atoms): 159 to 180 s each on 8 vCPUs (AMD EPYC).", "single points in HSE06, DD-PBE0, HISS, with the search for lower states, in our DFT code, 5 runs (163 atoms): 35 to 53 s each on one H200.", "HSE06 saddle search and single point, in our DFT code, 3 runs (163 atoms): 25 to 31 s each on one H200.", "r²SCAN relaxation and single point, in our DFT code, 3 runs (163 atoms): 141 to 157 s each on 8 vCPUs (AMD EPYC).", "HSE06 relaxation and single point, in our DFT code, 3 runs (163 atoms): 21 to 33 s each on one H200.", "the whole cell's rough r²SCAN force constants, by finite differences, in our DFT code, 4 runs (163 atoms): 156 to 164 s each on one H200.", "single points in HSE06, DD-PBE0, HISS, with the search for lower states, in our DFT code (163 atoms): 41 s on one H100.", "single point with r²SCAN, then the RPA, in our DFT code, 2 runs (163 atoms): 77 to 82 s each on one H200.", "the whole cell's rough r²SCAN force constants, by finite differences, in our DFT code (163 atoms): 176 s on one H100.", "single points in r²SCAN, HSE06, DD-PBE0, HISS, with the search for lower states, in our DFT code, 2 runs (163 atoms): 52 to 62 s each on one H100."]}